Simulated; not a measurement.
{"property": "local vibrational modes of a defect", "host": "4H-SiC", "formula": "SiC", "defect": "F on a site of C paired with Ge on a site of Si", "symbol": "F_C–Ge_Si", "charge": "+3", "space_group_of_the_host": "P6_3mc", "series": ["Local modes of F on a site of C paired with another defect, in 4H-SiC", "Local modes of F_C–Ge_Si in 4H-SiC, by charge", "Local modes of F_C–Ge_Si(+3) across hosts"], "method": "Every value is calculated by DFT, and not measured, in the plane-wave PAW program VASP 6.6.1, and is in the meta-GGA r²SCAN unless it's under another method's name. The cell has 96 sites, on the lattice of r²SCAN in our DFT code, with one mean-value k-point, a cutoff of 500 eV and the PAW files C_GW_new, F_GW_new, Ge_d and Si. Its charge has a uniform background, and its forces no correction for that. Each run began with a rough one in PBEsol, from neutral atoms, whose mismatch in charge can set off a BRMIX warning there. The form and spin that it starts from were the lowest at this charge in HSE06, in a search of many sites, shapes and spins in our DFT code, on an earlier build, in which this charge is stable for some Fermi levels. That leaves out states whose carrier spreads into the host's bands. Such a search misses a lower form in about 4% of cases. r²SCAN relaxed that start, and moved the light atom (F#1) by ±0.02 Å along three axes. The other force constants began as the perfect supercell's in r²SCAN, with guessed springs for new bonds. Those that a local mode needs were then calculated, by further moves along it, until at least 95% of it lay along calculated moves. That analysis is by our own code. To compare methods, the screened hybrid HSE06 and the GGAs PBEsol and RPBE were each set to relax the defect in that cell, and to move one light atom there along its stiffest axis. All keep that one lattice. Each method's own would change its values. There is no dispersion term, spin–orbit coupling, temperature or zero-point expansion of the lattice.", "lab_check": "For modes of heavier atoms, r²SCAN passed a check against 45 measured lines in semiconductors, with none in an oxide. It found no mode for one. Its harmonic values of the rest were 2.0% off on average and 9% at worst, and its changes between defects in one host were 8% off, with the right sign in 269 of the 270 that were over 3%. HSE06 was about 2% off, and PBEsol and RPBE 3 to 4% too low. Over both H and heavier atoms, 45 isotope shifts were 4.6% off. Most of the measured lines were read in abstracts, reviews and tables, and no mode in a gap of the host's bands was among them.", "known_error": "In 95 defects in oxides, nitrides and other crystals with wide gaps, a cell of about twice this size changed local modes by 0.5% on average and 2.6% at most, but for one that relaxed otherwise. A 2×2×2 k-mesh changed those of about 120 defects by 0.2% on average and 3% at most. Harder PAW files at 950 eV changed 115 defects' modes by 0.5% on average and 7% at most. Moving every atom changed three defects' by at most 0.2%. A mode near a band's edge can count as local in one cell and not in another, and one can be missed if it's weakly localised, above all in a gap, or if it lies mostly on a displaced neighbour. Under 1,000 cm⁻¹ HSE06's values, which come from its forces, are now and then rough. ", "definitions": "A local mode here lies outside the perfect crystal's phonon bands (over 1% above their top, or in a gap and 2.5% clear of them), and has at least 30% of its kinetic energy on the light atoms and their neighbours. The defect's other atoms may have modes of their own, which are given apart, and only where they were calculated and lie over 2% above the bands. The point group is that of the atoms within about 3 Å of the defect, to 0.05 Å. Modes that it makes degenerate are given as one, at their mean, since the cell's shape and its k-points can split them, and can lower the point group too. Wavenumbers are harmonic unless they're called anharmonic, and are for each element's commonest isotope. Whether a mode shows in infrared absorption or Raman scattering isn't calculated. A light atom's force constants and own wavenumbers are with every other atom held, along its three principal axes, and aren't lines of a spectrum. Its quartiles are those of the wavenumbers among which its kinetic energy along that axis is shared once all atoms move. Inside the host's bands these are rough, since they rest mostly on the perfect crystal's force constants, and are no sharp lines. A small v is a vacancy.", "notes": ["PBEsol has no values, as by our test it relaxed to another structure, or put the unpaired electrons elsewhere.", "RPBE has no values, as by our test it relaxed to another structure, or put the unpaired electrons elsewhere."], "structure_in_r²SCAN": {"shape": "One F lies on a 4-fold site of C, with 3 Si at 1.87 to 2.29 Å and 1 Ge at 2.36 Å. One Ge lies 0.32 Å from a 4-fold site of Si, with 3 C at 1.88 to 1.89 Å and 1 F at 2.36 Å. Those two atoms are 2.36 Å apart.", "point_group": "Cs", "atoms_Å": {"F#1": "0.000 0.000 0.000", "Si#2": "-0.007 1.779 0.564", "Si#3": "1.807 -1.230 0.607", "Si#4": "-1.827 -1.232 0.609", "Ge#5": "-0.007 -0.186 -2.350"}, "largest_force_left_eV/Å": 0.009}, "electrons_in_r²SCAN": {"net_spin_μB": 0, "least_gap_within_one_spin_at_the_k_point_eV": 1.97, "energies_of_other_net_spins_above_it_unrelaxed_eV": {"2 μB": 2.0}}, "top_of_the_host's_phonon_bands_in_r²SCAN": "956 cm⁻¹, from the force constants of a perfect cell of 160 sites. Those lack the long-range field of the longest longitudinal optical waves, which may lie higher, or in a gap. Without that field a gap among the optical bands can also close, and a mode in it then isn't listed.", "local_modes": "In r²SCAN none was found about F#1, whose motion is shared among the host's own modes, or only weakly localised.", "light_atoms_in_r²SCAN": [{"atom": "F#1", "neighbours_Å": {"Si#2": 1.866, "Si#3": 2.269, "Si#4": 2.286}, "principal_axes": [{"axis": "0.02 0.60 0.80", "force_constant_eV/Å²": 5.45, "own_wavenumber_cm⁻¹": 279, "quartiles_cm⁻¹": [240, 250, 280]}, {"axis": "0.02 0.80 -0.60", "force_constant_eV/Å²": 4.06, "own_wavenumber_cm⁻¹": 241, "quartiles_cm⁻¹": [190, 200, 230]}, {"axis": "1.00 -0.03 0.00", "force_constant_eV/Å²": 2.89, "own_wavenumber_cm⁻¹": 203, "quartiles_cm⁻¹": [130, 130, 240]}]}], "own_wavenumber_of_F#1_along_its_stiffest_axis": {"by_method_cm⁻¹": {"r²SCAN": 279, "HSE06": 279}, "methods'_range_as_%_of_their_mean": 0.2}, "bonds_by_method_Å": {"F#1–Si#2": {"r²SCAN": 1.866, "HSE06": 1.867}}, "host_crystal": {"primitive_cell_Å": ["3.0779 0.0000 0.0000", "-1.5390 2.6655 0.0000", "0.0000 0.0000 10.0772"], "supercell_matrices": {"96 sites": [[4, 2, 0], [-2, 2, 0], [1, 2, 1]]}}, "run_times": ["r²SCAN relaxation, force constants and local modes, in VASP, in the small cell (96 atoms): 731 s on 16 vCPUs (AMD EPYC).", "HSE06 relaxation and displacements, in VASP, in the small cell (96 atoms): 802 s on 32 vCPUs (AMD EPYC).", "PBEsol relaxation and displacements, in VASP, in the small cell (96 atoms): 361 s on 16 vCPUs (AMD EPYC).", "RPBE relaxation and displacements, in VASP, in the small cell (96 atoms): 457 s on 16 vCPUs (Intel Xeon).", "r²SCAN single point at another spin, in VASP, in the small cell (96 atoms): 152 s on 16 vCPUs (AMD EPYC)."]}